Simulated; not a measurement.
{"formula": "YRhCu4", "space_group": "Cmmm", "property": "plasma frequency and Fermi velocity", "method": {"name": "r²SCAN", "program": "The DFT code and BoltzTraP2 26.3.1", "known_error": "In our tests on 28 metals, its plasma frequencies missed the measured ones by 13% in the median and were mostly too high, most of all in the magnets Fe and FeSn, at 1.7 and 2.6 times the measured."}, "notes": ["BoltzTraP2 interpolated the bands from 932 irreducible k-points. The sums over the Fermi surface are at 300 K, without spin–orbit coupling. The plasma frequency is Drude's, unscreened. All electrons are taken to have one mean free path λ, which isn't calculated. Correlations that make electrons heavier are left out."], "caution": "The crystal's structure or ground state is in some doubt; see the notes after the results.", "structure": {"cell": {"a": 4.844, "b": 9.186, "c": 3.994}, "sites": [["Y", "2a", 0, 0, 0], ["Rh", "2c", 0.5, 0, 0.5], ["Cu", "4f", 0.25, 0.25, 0.5], ["Cu", "4i", 0, 0.3246, 0]], "relaxed_in": "r²SCAN", "starting_structure": "a guess, made by putting other elements into another crystal's structure, and relaxing or resizing it with learned potentials"}, "values": {"plasma_frequency_eV": 4.44, "rms_fermi_velocity_1e5_m_per_s": 5.92, "resistivity_times_mean_free_path_1e-16_ohm_m2": 15.8, "lowest_plasma_frequency_eV": 3.1, "highest_plasma_frequency_eV": 5.69, "resistivity_times_mean_free_path_along_best_axis_1e-16_ohm_m2": 9.9, "resistivity_times_mean_free_path_along_worst_axis_1e-16_ohm_m2": 27.8}, "ground_state": {"method": "r²SCAN", "program": "dft", "energy_above_hull_meV_per_atom": 0, "magnetic_order": "none"}, "notes_on_the_results": {"notes": ["The plasma frequency is 5.69 eV along c, 4.14 along a and 3.10 along b, with a root mean square of 4.44. On their own k-mesh, these sums have 0.32 states per eV and atom at the Fermi level.", "The resistivity times λ is 9.90 × 10⁻¹⁶ Ω m² along c, 18.8 along a and 27.8 along b, with a harmonic mean of 15.8.", "The remaining notes are on the crystal's structure and ground state.", "Learned potentials relaxed some other structures of this formula and put them higher, and DFT didn't calculate them, so one may still be lower."]}, "run_times": {"this_property": ["r²SCAN single point with band energies, 3 runs (6 atoms, 504 k-points): from 14 s (bands at 150 k-points) to 35 s (bands at 320 k-points) on 4 vCPUs (AMD EPYC), summing to 82 s.", "r²SCAN single point with band energies, 2 runs (6 atoms, 504 k-points): 11 s (bands at 381 k-points) and 12 s (bands at 932 k-points) on 16 vCPUs (AMD EPYC).", "BoltzTraP2, band interpolation and Boltzmann transport, 3 runs (6 atoms, 5 bands): from 9 s (150 irreducible k-points) to 13 s (932 irreducible k-points) on 4 vCPUs (AMD EPYC), summing to 31 s.", "Together these used 14 vCPU-minutes."]}}